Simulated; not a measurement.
{"material": "Pnma SrZnO₂(100) on Cm AlGa₃N₄(010) [wurtzite (11-20)]", "family": "junctions of semiconductors and insulators", "design": {"substrate": "AlGa3N4", "film": "SrZnO2", "fit": 1}, "method": "One abrupt interface between two stoichiometric slabs in vacuum, at 0 K, with the film strained to the substrate. Indices are on the axes of each space group's standard setting. Each crystal was relaxed beforehand in r²SCAN+rVV10 in VASP. The learned potential PET-MAD ranked its faces and endings, and with D3 chose the arrangement, and but for magnetic metals and some other magnets set the film's thinning and inner displacements and each slab's far face, which DFT holds as they are. r²SCAN+rVV10 in our DFT code (PAW, 480 eV, dipole correction) relaxed up to 6 Å on each side of the interface, and the same atoms of each slab alone, for up to three pairs of endings. The values are those of the pair with the highest work of separation less the cost of its two cuts, which is the potential's less what the bare slabs gain in DFT. Band edges are those of the unstrained bulk crystals in HSE06, plus any spin–orbit shift from r²SCAN in VASP, lined up by the atoms' potentials in each slab's middle, and followed to the interface along any field there.", "check_against_measurements": {"summary": "The valence offsets were compared with published measurements on 103 pairs, whatever face was measured, and the conduction offsets on 40, many of them derived from measured gaps. They were 0.91 and 0.93 eV off (root mean square). Half of the valence offsets were within 0.38 eV, but 19 missed by over 1 eV, and the worst by 3.9 eV. Sorted afterwards, those with a face that is said to be made neutral by a partly filled plane, or with a warning of a field, did no better than predicting no change, and those with a gap of over 6 eV were about 1.2 eV off. The work and the dipole are unchecked. About a fifth of the library was added after this comparison: most of its magnets, ordered alloys and semimetals, every crystal of over 24 atoms, and those with Pr, Nd or a noble gas.", "properties": {"valence offset": {"bar": "missed, with a mean error in a change of 0.92 eV, against a bar of 0.35 and 1.76 for predicting no change", "least_change_taken_as_resolved": "0.95 eV"}, "conduction offset": {"bar": "missed, with a mean error in a change of 0.70 eV, against a bar of 0.35 and 1.42 for predicting no change", "least_change_taken_as_resolved": "0.95 eV"}}}, "known_limit": "Our DFT code often warns that a k-mesh, which is shifted off Γ, lacks the crystal's symmetry. For 107 bulk crystals with that warning, the HSE06 gaps were within 0.1 eV of VASP's. Its effect on the slabs is untested.", "warnings": ["AlGa₃N₄ is a small ordered cell, which stands for a crystal whose mixed atoms are usually disordered. Its gap and band edges may differ from a random one's by a few tenths of an eV.", "Nothing tests how far the two crystals would react in time, or whether this interface could be grown. Other faces, endings or oxygen contents can give very different values."], "caution": "Some of these results are doubtful; see the notes after them.", "substrate": {"formula": "AlGa3N4", "space_group": "Cm", "lattice_lengths_A": [11.642, 3.161, 5.475], "face": "(010)", "cells_in_the_ending": 1, "outer_planes_before_relaxing": "AlGa₃N₄, AlGa₃N₄ at 1.6 Å", "on_the_relaxed_bare_face": "each element's outermost atom lies at a depth of 0.0 Å for N, 0.2 Å for Ga and 0.3 Å for Al", "hse06_gap_eV": 3.73, "r2scan_rvv10_gap_without_spin_orbit_coupling_eV": 2.87, "spin_orbit_coupling_included": true, "bare_ionisation_energy_eV": 6.68, "bare_electron_affinity_eV": 2.95}, "film": {"formula": "SrZnO2", "space_group": "Pnma", "lattice_lengths_A": [5.791, 3.333, 11.318], "face": "(100)", "cells_in_the_ending": 1, "outer_planes_before_relaxing": "Zn, SrO at 0.5 Å, O at 1.4 Å, O at 2.0 Å (the cut goes through a plane of SrZnO₂, and leaves it partly filled, with SrO)", "on_the_relaxed_bare_face": "each element's outermost atom lies at a depth of 0.0 Å for O, 0.1 Å for Zn and 0.7 Å for Sr", "note": "The lattice lengths are the unstrained crystal's, and the bare levels the strained film's.", "hse06_gap_eV": 3.86, "r2scan_rvv10_gap_without_spin_orbit_coupling_eV": 2.74, "spin_orbit_coupling_included": true, "bare_ionisation_energy_eV": 5.0, "bare_electron_affinity_eV": 1.14}, "fit": "3 cells of SrZnO₂(100) on 2 of AlGa₃N₄(010), with [010] along [101], in 112.5 Å² and 360 atoms; the film is strained by +2.8% and −3.2% in the plane and +0.4% along its normal", "values": {"valence_offset_eV": -0.38, "conduction_offset_eV": -0.26, "work_of_separation_J_per_m2": 1.27, "shortest_distance_across_A": 1.77, "interface_dipole_eV": -2.07, "alignment": "staggered (type II), with the lower conduction edge in SrZnO₂ and the higher valence edge in AlGa₃N₄"}, "standard_errors": {}, "definitions": {"valence_offset_eV": "The film's valence edge less the substrate's.", "conduction_offset_eV": "The film's conduction edge less the substrate's.", "work_of_separation_J_per_m2": "The energy to part the interface into two relaxed slabs, with the film still strained.", "shortest_distance_across_A": "The shortest distance between an atom of the substrate and one of the film.", "interface_dipole_eV": "How far joining raises the film's levels against the substrate's, from where a common vacuum level puts them."}, "search": ["the learned potential PET-MAD, with D3's dispersion, relaxed 64 placings of 2 pairs of endings, and has a work of separation of 1.28 J/m² for this one", "AlGa₃N₄ ends, before relaxing and in one cell of its face, in AlGa₃N₄, AlGa₃N₄ at 1.6 Å", "SrZnO₂ ends, before relaxing and in one cell of its face, in Zn, SrO at 0.5 Å, O at 1.4 Å, O at 2.0 Å (the cut goes through a plane of SrZnO₂, and leaves it partly filled, with SrO)", "AlGa₃N₄'s indices are on its ordered cell's axes, and its (010) is the (11-20) face of its parent wurtzite"], "other_endings": ["in the same DFT with SrZnO₂ ending in SrO, Zn at 0.6 Å, O at 1.5 Å, O at 2.1 Å (the cut goes through a plane of SrZnO₂, and leaves it partly filled, with SrO), which ranks 0.34 J/m² behind: valence offset +1.00 eV, conduction offset +1.12 eV, dipole −0.63 eV and work of separation 1.02 J/m², with a bare ionisation energy of 5.06 eV for SrZnO₂ and O–Al nearest across (its joined cell's furthest atom, of Zn, moved 2.34 Å; less sure, for a rearranged joined cell, a rearranged bare slab and the start of a reaction or of mixing)"], "bonding": "shortest distance across 1.77 Å (O–Al, the film's atom first); contacts within 1.17 times their covalent radii and 0.7 Å of both atoms' shortest: O–Al 0.9 per nm² at 1.77 Å, O–Ga 2.7 per nm² at 1.82–1.92 Å, Zn–N 2.7 per nm² at 1.95–1.99 Å, Sr–N 2.7 per nm² at 2.64–2.94 Å, Sr–Ga 1.8 per nm² at 3.09–3.23 Å", "structure": {"cell_A": [[0.001, 10.274, 0.0], [-10.951, 0.0, 0.0], [0.0, 0.0, 53.76]], "symbols": "Ga Ga Ga Al N N N N Ga Ga Ga Al N N N N Ga Ga Ga Al N N N N Ga Ga Ga Al N N N N Ga Ga Ga Al N N N N Ga Ga Ga Al N N N N Ga Ga Ga Al N N N N Ga Ga Ga Al N N N N Ga Ga Ga Al N N N N Ga Ga Ga Al N N N N Ga Ga Ga Al N N N N Ga Ga Ga Al N N N N Ga Ga Ga Al N N N N Ga Ga Ga Al N N N N Ga Ga Ga Al N N N N Ga Ga Ga Al N N N N Ga Ga Ga Al N N N N Ga Ga Ga Al N N N N Ga Ga Ga Al N N N N Ga Ga Ga Al N N N N Ga Ga Ga Al N N N N Ga Ga Ga Al N N N N Ga Ga Ga Al N N N N Ga Ga Ga Al N N N N Zn O Sr O O Sr Zn O O Zn Sr O O Sr Zn O O Zn Sr O O Sr Zn O O Zn Sr O O Sr Zn O O Zn Sr O O Sr Zn O O Zn Sr O O Sr Zn O O Zn Sr O O Sr O Zn Zn O Sr O O Sr Zn O O Zn Sr O O Sr Zn O O Zn Sr O O Sr Zn O O Zn Sr O O Sr Zn O O Zn Sr O O Sr Zn O O Zn Sr O O Sr Zn O O Zn Sr O O Sr O Zn Zn O Sr O O Sr Zn O O Zn Sr O O Sr Zn O O Zn Sr O O Sr Zn O O Zn Sr O O Sr Zn O O Zn Sr O O Sr Zn O O Zn Sr O O Sr Zn O O Zn Sr O O Sr O Zn", "substrate_atoms": 192, "positions_from_the_learned_potential_A": [[-2.94, 5.03, 7.22], [-4.39, 2.45, 7.23], [-2.92, 10.17, 7.22], [-4.38, 7.61, 7.25], [-2.72, 3.22, 7.08], [-4.6, 0.65, 6.97], [-2.76, 8.36, 7.03], [-4.57, 5.85, 7.01], [-0.03, 0.0, 8.54], [-1.81, 7.72, 8.55], [-5.49, 5.15, 8.54], [-1.81, 2.59, 8.57], [-5.44, 8.32, 8.6], [-1.83, 5.78, 8.58], [-0.04, 3.2, 8.59], [-1.83, 0.69, 8.58], [-2.74, 5.14, 10.19], [-4.56, 2.58, 10.2], [-2.74, 0.01, 10.2], [-4.55, 7.72, 10.2], [-2.69, 3.17, 10.18], [-4.58, 0.63, 10.16], [-2.76, 8.34, 10.17], [-4.57, 5.81, 10.16], [0.0, 10.27, 11.75], [-1.82, 7.72, 11.75], [-5.47, 5.16, 11.75], [-1.82, 2.59, 11.75], [-5.43, 8.31, 11.75], [-1.82, 5.77, 11.75], [-0.03, 3.21, 11.75], [-1.82, 0.69, 11.75], [-2.74, 5.14, 13.33], [-4.56, 2.58, 13.33], [-2.73, 0.02, 13.33], [-4.56, 7.72, 13.33], [-2.7, 3.17, 13.33], [-4.56, 0.64, 13.33], [-2.77, 8.34, 13.33], [-4.55, 5.83, 13.33], [0.0, 10.27, 14.91], [-1.82, 7.72, 14.91], [-5.47, 5.16, 14.91], [-1.82, 2.59, 14.91], [-5.43, 8.31, 14.91], [-1.82, 5.77, 14.91], [-0.03, 3.21, 14.91], [-1.82, 0.69, 14.91], [-2.74, 5.14, 16.49], [-4.56, 2.58, 16.49], [-2.73, 0.02, 16.49], [-4.56, 7.72, 16.49], [-2.7, 3.17, 16.49], [-4.56, 0.64, 16.49], [-2.77, 8.34, 16.49], [-4.55, 5.83, 16.49], [0.0, 10.27, 18.08], [-1.82, 7.72, 18.08], [-5.47, 5.16, 18.08], [-1.82, 2.59, 18.08], [-5.43, 8.31, 18.08], [-1.82, 5.77, 18.08], [-0.03, 3.21, 18.08], [-1.82, 0.69, 18.08], [-2.74, 5.14, 19.67], [-4.56, 2.59, 19.66], [-2.74, 0.02, 19.64], [-4.56, 7.72, 19.65], [-2.7, 3.18, 19.66], [-4.57, 0.64, 19.67], [-2.77, 8.34, 19.65], [-4.55, 5.82, 19.66], [-0.0, 10.27, 21.14], [-1.82, 7.7, 21.21], [-5.45, 5.17, 21.27], [-1.83, 2.6, 21.24], [-5.44, 8.32, 21.21], [-1.83, 5.76, 21.27], [-0.03, 3.2, 21.25], [-1.82, 0.69, 21.21], [-2.76, 5.15, 22.92], [-4.57, 2.6, 22.84], [-2.79, 0.02, 22.74], [-4.57, 7.73, 22.79], [-2.71, 3.18, 22.83], [-4.6, 0.65, 22.89], [-2.8, 8.35, 22.77], [-4.56, 5.84, 22.86], [-0.16, 10.05, 23.94], [-1.85, 7.64, 24.29], [-5.47, 5.15, 24.53], [-1.84, 2.56, 24.38], [-5.49, 8.41, 24.3], [-1.72, 5.76, 24.47], [-0.06, 3.19, 24.44], [-1.75, 0.66, 24.32], [-8.41, 5.03, 7.22], [-9.87, 2.45, 7.23], [-8.39, 10.17, 7.22], [-9.86, 7.61, 7.25], [-8.2, 3.22, 7.08], [-10.07, 0.65, 6.97], [-8.24, 8.36, 7.03], [-10.05, 5.85, 7.01], [-5.5, 0.0, 8.54], [-7.28, 7.72, 8.55], [-0.01, 5.15, 8.54], [-7.29, 2.59, 8.57], [-10.91, 8.32, 8.6], [-7.3, 5.78, 8.58], [-5.52, 3.2, 8.59], [-7.3, 0.69, 8.58], [-8.22, 5.14, 10.19], [-10.03, 2.58, 10.2], [-8.21, 0.01, 10.2], [-10.03, 7.72, 10.2], [-8.17, 3.17, 10.18], [-10.05, 0.63, 10.16], [-8.24, 8.34, 10.17], [-10.04, 5.81, 10.16], [-5.47, 10.27, 11.75], [-7.3, 7.72, 11.75], [-10.94, 5.16, 11.75], [-7.3, 2.59, 11.75], [-10.91, 8.31, 11.75], [-7.3, 5.77, 11.75], [-5.51, 3.21, 11.75], [-7.29, 0.69, 11.75], [-8.21, 5.14, 13.33], [-10.04, 2.58, 13.33], [-8.2, 0.02, 13.33], [-10.03, 7.72, 13.33], [-8.17, 3.17, 13.33], [-10.04, 0.64, 13.33], [-8.25, 8.34, 13.33], [-10.03, 5.83, 13.33], [-5.47, 10.27, 14.91], [-7.3, 7.72, 14.91], [-10.94, 5.16, 14.91], [-7.3, 2.59, 14.91], [-10.91, 8.31, 14.91], [-7.3, 5.77, 14.91], [-5.51, 3.21, 14.91], [-7.29, 0.69, 14.91], [-8.21, 5.14, 16.49], [-10.04, 2.58, 16.49], [-8.2, 0.02, 16.49], [-10.03, 7.72, 16.49], [-8.17, 3.17, 16.49], [-10.04, 0.64, 16.49], [-8.25, 8.34, 16.49], [-10.03, 5.83, 16.49], [-5.47, 10.27, 18.08], [-7.3, 7.72, 18.08], [-10.94, 5.16, 18.08], [-7.3, 2.59, 18.08], [-10.91, 8.31, 18.08], [-7.3, 5.77, 18.08], [-5.51, 3.21, 18.08], [-7.29, 0.69, 18.08], [-8.2, 5.14, 19.66], [-10.03, 2.59, 19.65], [-8.19, 0.02, 19.66], [-10.03, 7.72, 19.64], [-8.18, 3.18, 19.65], [-10.02, 0.65, 19.62], [-8.25, 8.35, 19.65], [-10.02, 5.83, 19.64], [-5.49, 0.01, 21.27], [-7.29, 7.72, 21.2], [-10.94, 5.14, 21.17], [-7.3, 2.58, 21.21], [-10.91, 8.31, 21.22], [-7.28, 5.78, 21.23], [-5.51, 3.21, 21.24], [-7.3, 0.69, 21.24], [-8.14, 5.13, 22.86], [-10.04, 2.58, 22.87], [-8.18, 0.02, 22.87], [-10.02, 7.69, 22.8], [-8.19, 3.19, 22.8], [-10.01, 0.65, 22.73], [-8.26, 8.35, 22.81], [-9.96, 5.81, 22.74], [-5.65, 0.04, 24.52], [-7.15, 7.56, 24.14], [-0.1, 5.01, 24.01], [-7.16, 2.49, 24.15], [-10.95, 8.27, 24.32], [-7.3, 5.77, 24.43], [-5.52, 3.22, 24.41], [-7.4, 0.74, 24.44], [-1.17, 9.44, 46.73], [-2.17, 7.73, 46.79], [-4.04, 9.44, 46.11], [-10.81, 9.45, 45.44], [-5.25, 7.73, 45.0], [-0.97, 7.73, 44.04], [-9.38, 9.44, 44.2], [-2.93, 9.44, 43.83], [-8.43, 7.73, 43.76], [-3.91, 7.73, 43.5], [-6.52, 9.44, 43.48], [-10.74, 9.44, 42.61], [-5.14, 7.74, 42.03], [-9.4, 7.73, 41.27], [-1.06, 9.44, 41.17], [-7.49, 9.44, 40.93], [-2.01, 7.73, 40.83], [-6.54, 7.73, 40.6], [-3.94, 9.46, 40.53], [-10.59, 9.45, 39.74], [-5.29, 7.74, 39.12], [-1.0, 7.74, 38.34], [-9.35, 9.47, 38.26], [-2.92, 9.46, 38.02], [-8.39, 7.75, 37.93], [-3.87, 7.75, 37.7], [-6.47, 9.45, 37.62], [-10.76, 9.45, 36.83], [-5.12, 7.74, 36.22], [-9.41, 7.74, 35.43], [-1.06, 9.44, 35.35], [-7.49, 9.44, 35.12], [-2.01, 7.73, 35.02], [-6.54, 7.73, 34.79], [-3.94, 9.46, 34.71], [-10.59, 9.45, 33.93], [-5.29, 7.74, 33.31], [-1.0, 7.74, 32.52], [-9.35, 9.47, 32.45], [-2.92, 9.46, 32.21], [-8.39, 7.75, 32.12], [-3.86, 7.72, 31.84], [-6.46, 9.4, 31.84], [-10.76, 9.47, 31.03], [-5.14, 7.76, 30.43], [-9.39, 7.77, 29.65], [-0.98, 9.53, 29.47], [-7.48, 9.44, 29.39], [-1.96, 7.84, 29.18], [-6.51, 7.72, 28.93], [-3.86, 9.33, 28.93], [-10.48, 9.61, 28.08], [-5.18, 7.94, 27.64], [-0.43, 7.85, 26.86], [-2.63, 8.38, 25.88], [-4.59, 7.63, 25.87], [-1.17, 2.59, 46.73], [-2.17, 0.88, 46.79], [-4.04, 2.59, 46.11], [-10.81, 2.6, 45.44], [-5.25, 0.88, 45.0], [-0.97, 0.88, 44.04], [-9.38, 2.59, 44.2], [-2.93, 2.6, 43.83], [-8.43, 0.88, 43.76], [-3.91, 0.88, 43.5], [-6.52, 2.59, 43.48], [-10.74, 2.59, 42.61], [-5.14, 0.89, 42.03], [-9.4, 0.88, 41.27], [-1.06, 2.59, 41.17], [-7.49, 2.59, 40.93], [-2.01, 0.88, 40.83], [-6.54, 0.88, 40.6], [-3.94, 2.61, 40.53], [-10.6, 2.6, 39.74], [-5.29, 0.89, 39.12], [-1.0, 0.89, 38.34], [-9.35, 2.62, 38.26], [-2.92, 2.61, 38.02], [-8.39, 0.9, 37.93], [-3.87, 0.9, 37.7], [-6.47, 2.6, 37.62], [-10.76, 2.61, 36.83], [-5.12, 0.89, 36.22], [-9.41, 0.9, 35.43], [-1.06, 2.59, 35.35], [-7.49, 2.59, 35.12], [-2.01, 0.88, 35.02], [-6.54, 0.88, 34.79], [-3.94, 2.61, 34.71], [-10.6, 2.6, 33.93], [-5.29, 0.89, 33.31], [-1.0, 0.89, 32.52], [-9.35, 2.62, 32.45], [-2.92, 2.61, 32.21], [-8.39, 0.9, 32.12], [-3.88, 0.87, 31.92], [-6.49, 2.64, 31.86], [-10.79, 2.62, 31.05], [-5.07, 0.83, 30.34], [-9.45, 0.95, 29.69], [-0.97, 2.7, 29.5], [-7.54, 2.52, 29.45], [-1.91, 0.95, 29.1], [-6.64, 0.86, 29.21], [-3.77, 2.59, 29.25], [-10.56, 2.82, 28.11], [-4.71, 0.62, 26.09], [-0.33, 1.17, 26.78], [-2.53, 2.7, 26.02], [-3.04, 10.24, 25.59], [-1.17, 6.02, 46.73], [-2.17, 4.31, 46.79], [-4.04, 6.02, 46.11], [-10.81, 6.02, 45.44], [-5.25, 4.31, 45.0], [-0.97, 4.31, 44.04], [-9.38, 6.02, 44.2], [-2.93, 6.02, 43.83], [-8.43, 4.31, 43.76], [-3.91, 4.31, 43.5], [-6.52, 6.02, 43.48], [-10.74, 6.02, 42.61], [-5.14, 4.31, 42.03], [-9.4, 4.31, 41.27], [-1.06, 6.01, 41.17], [-7.49, 6.02, 40.93], [-2.01, 4.3, 40.83], [-6.54, 4.3, 40.6], [-3.94, 6.03, 40.53], [-10.59, 6.02, 39.74], [-5.29, 4.32, 39.12], [-1.0, 4.31, 38.34], [-9.35, 6.04, 38.26], [-2.92, 6.04, 38.02], [-8.39, 4.33, 37.93], [-3.87, 4.33, 37.7], [-6.47, 6.02, 37.62], [-10.76, 6.03, 36.83], [-5.12, 4.31, 36.22], [-9.41, 4.32, 35.43], [-1.06, 6.01, 35.35], [-7.49, 6.02, 35.12], [-2.01, 4.3, 35.02], [-6.54, 4.3, 34.79], [-3.94, 6.03, 34.71], [-10.59, 6.02, 33.93], [-5.29, 4.32, 33.31], [-1.0, 4.31, 32.52], [-9.35, 6.04, 32.45], [-2.92, 6.04, 32.21], [-8.39, 4.33, 32.12], [-3.88, 4.37, 31.87], [-6.45, 6.02, 31.73], [-10.77, 6.05, 31.03], [-5.14, 4.29, 30.42], [-9.39, 4.42, 29.55], [-1.12, 6.11, 29.55], [-7.36, 5.94, 29.25], [-2.07, 4.38, 29.2], [-6.51, 4.11, 28.9], [-4.2, 5.8, 28.34], [-10.63, 6.06, 28.13], [-5.19, 3.51, 27.68], [-1.05, 4.43, 26.89], [-4.43, 5.71, 25.92], [-4.55, 2.71, 26.06]], "relaxed_positions_A": [[-2.94, 5.03, 7.22], [-4.39, 2.45, 7.23], [-2.92, 10.17, 7.22], [-4.38, 7.61, 7.25], [-2.72, 3.22, 7.08], [-4.6, 0.65, 6.97], [-2.76, 8.36, 7.03], [-4.57, 5.85, 7.01], [-0.03, 0.0, 8.54], [-1.81, 7.72, 8.55], [-5.49, 5.15, 8.54], [-1.81, 2.59, 8.57], [-5.44, 8.32, 8.6], [-1.83, 5.78, 8.58], [-0.04, 3.2, 8.59], [-1.83, 0.69, 8.58], [-2.74, 5.14, 10.19], [-4.56, 2.58, 10.2], [-2.74, 0.01, 10.2], [-4.55, 7.72, 10.2], [-2.69, 3.17, 10.18], [-4.58, 0.63, 10.16], [-2.76, 8.34, 10.17], [-4.57, 5.81, 10.16], [0.0, 10.27, 11.75], [-1.82, 7.72, 11.75], [-5.47, 5.16, 11.75], [-1.82, 2.59, 11.75], [-5.43, 8.31, 11.75], [-1.82, 5.77, 11.75], [-0.03, 3.21, 11.75], [-1.82, 0.69, 11.75], [-2.74, 5.14, 13.33], [-4.56, 2.58, 13.33], [-2.73, 0.02, 13.33], [-4.56, 7.72, 13.33], [-2.7, 3.17, 13.33], [-4.56, 0.64, 13.33], [-2.77, 8.34, 13.33], [-4.55, 5.83, 13.33], [0.0, 10.27, 14.91], [-1.82, 7.72, 14.91], [-5.47, 5.16, 14.91], [-1.82, 2.59, 14.91], [-5.43, 8.31, 14.91], [-1.82, 5.77, 14.91], [-0.03, 3.21, 14.91], [-1.82, 0.69, 14.91], [-2.74, 5.14, 16.49], [-4.56, 2.58, 16.49], [-2.73, 0.02, 16.49], [-4.56, 7.72, 16.49], [-2.7, 3.17, 16.49], [-4.56, 0.64, 16.49], [-2.77, 8.34, 16.49], [-4.55, 5.83, 16.49], [0.0, 10.27, 18.08], [-1.82, 7.72, 18.08], [-5.47, 5.16, 18.08], [-1.82, 2.59, 18.08], [-5.43, 8.31, 18.08], [-1.82, 5.77, 18.08], [-0.03, 3.21, 18.08], [-1.82, 0.69, 18.08], [-2.74, 5.14, 19.67], [-4.56, 2.59, 19.66], [-2.74, 0.02, 19.64], [-4.56, 7.72, 19.65], [-2.7, 3.18, 19.66], [-4.57, 0.64, 19.67], [-2.77, 8.34, 19.65], [-4.55, 5.82, 19.66], [-0.0, 10.27, 21.16], [-1.82, 7.7, 21.22], [-5.44, 5.17, 21.28], [-1.83, 2.6, 21.25], [-5.44, 8.32, 21.22], [-1.82, 5.76, 21.27], [-0.03, 3.2, 21.24], [-1.82, 0.69, 21.21], [-2.76, 5.15, 22.93], [-4.56, 2.6, 22.85], [-2.78, 0.03, 22.75], [-4.57, 7.73, 22.81], [-2.71, 3.18, 22.84], [-4.59, 0.65, 22.89], [-2.79, 8.35, 22.78], [-4.55, 5.84, 22.87], [-0.15, 10.07, 23.98], [-1.85, 7.65, 24.3], [-5.46, 5.16, 24.56], [-1.84, 2.56, 24.39], [-5.49, 8.41, 24.31], [-1.72, 5.77, 24.48], [-0.06, 3.2, 24.43], [-1.75, 0.67, 24.33], [-8.41, 5.03, 7.22], [-9.87, 2.45, 7.23], [-8.39, 10.17, 7.22], [-9.86, 7.61, 7.25], [-8.2, 3.22, 7.08], [-10.07, 0.65, 6.97], [-8.24, 8.36, 7.03], [-10.05, 5.85, 7.01], [-5.5, 0.0, 8.54], [-7.28, 7.72, 8.55], [-0.01, 5.15, 8.54], [-7.29, 2.59, 8.57], [-10.91, 8.32, 8.6], [-7.3, 5.78, 8.58], [-5.52, 3.2, 8.59], [-7.3, 0.69, 8.58], [-8.22, 5.14, 10.19], [-10.03, 2.58, 10.2], [-8.21, 0.01, 10.2], [-10.03, 7.72, 10.2], [-8.17, 3.17, 10.18], [-10.05, 0.63, 10.16], [-8.24, 8.34, 10.17], [-10.04, 5.81, 10.16], [-5.47, 10.27, 11.75], [-7.3, 7.72, 11.75], [-10.94, 5.16, 11.75], [-7.3, 2.59, 11.75], [-10.91, 8.31, 11.75], [-7.3, 5.77, 11.75], [-5.51, 3.21, 11.75], [-7.29, 0.69, 11.75], [-8.21, 5.14, 13.33], [-10.04, 2.58, 13.33], [-8.2, 0.02, 13.33], [-10.03, 7.72, 13.33], [-8.17, 3.17, 13.33], [-10.04, 0.64, 13.33], [-8.25, 8.34, 13.33], [-10.03, 5.83, 13.33], [-5.47, 10.27, 14.91], [-7.3, 7.72, 14.91], [-10.94, 5.16, 14.91], [-7.3, 2.59, 14.91], [-10.91, 8.31, 14.91], [-7.3, 5.77, 14.91], [-5.51, 3.21, 14.91], [-7.29, 0.69, 14.91], [-8.21, 5.14, 16.49], [-10.04, 2.58, 16.49], [-8.2, 0.02, 16.49], [-10.03, 7.72, 16.49], [-8.17, 3.17, 16.49], [-10.04, 0.64, 16.49], [-8.25, 8.34, 16.49], [-10.03, 5.83, 16.49], [-5.47, 10.27, 18.08], [-7.3, 7.72, 18.08], [-10.94, 5.16, 18.08], [-7.3, 2.59, 18.08], [-10.91, 8.31, 18.08], [-7.3, 5.77, 18.08], [-5.51, 3.21, 18.08], [-7.29, 0.69, 18.08], [-8.19, 5.14, 19.66], [-10.04, 2.59, 19.66], [-8.19, 0.02, 19.66], [-10.03, 7.72, 19.64], [-8.18, 3.18, 19.65], [-10.02, 0.65, 19.63], [-8.25, 8.35, 19.65], [-10.01, 5.83, 19.64], [-5.48, 0.01, 21.27], [-7.29, 7.72, 21.21], [-10.94, 5.15, 21.17], [-7.3, 2.59, 21.21], [-10.91, 8.31, 21.22], [-7.28, 5.78, 21.23], [-5.51, 3.21, 21.24], [-7.3, 0.69, 21.24], [-8.14, 5.14, 22.87], [-10.05, 2.58, 22.88], [-8.18, 0.03, 22.87], [-10.02, 7.7, 22.81], [-8.19, 3.19, 22.8], [-10.02, 0.65, 22.75], [-8.26, 8.36, 22.81], [-9.96, 5.81, 22.74], [-5.64, 0.04, 24.53], [-7.16, 7.58, 24.16], [-0.1, 5.01, 24.03], [-7.16, 2.51, 24.16], [-10.95, 8.28, 24.32], [-7.28, 5.78, 24.44], [-5.52, 3.24, 24.41], [-7.37, 0.75, 24.41], [-1.19, 9.42, 46.75], [-2.19, 7.71, 46.81], [-4.05, 9.42, 46.13], [-10.82, 9.43, 45.47], [-5.26, 7.71, 45.02], [-0.99, 7.71, 44.06], [-9.39, 9.42, 44.22], [-2.95, 9.43, 43.85], [-8.45, 7.71, 43.78], [-3.93, 7.71, 43.52], [-6.54, 9.42, 43.51], [-10.75, 9.42, 42.63], [-5.15, 7.72, 42.05], [-9.42, 7.71, 41.29], [-1.08, 9.42, 41.19], [-7.51, 9.42, 40.96], [-2.03, 7.71, 40.86], [-6.55, 7.71, 40.62], [-3.95, 9.44, 40.55], [-10.61, 9.43, 39.76], [-5.3, 7.72, 39.15], [-1.01, 7.72, 38.36], [-9.36, 9.45, 38.28], [-2.93, 9.44, 38.04], [-8.41, 7.73, 37.95], [-3.89, 7.73, 37.72], [-6.49, 9.43, 37.64], [-10.78, 9.43, 36.85], [-5.14, 7.72, 36.24], [-9.43, 7.72, 35.45], [-1.08, 9.42, 35.38], [-7.51, 9.42, 35.14], [-2.03, 7.71, 35.04], [-6.55, 7.71, 34.81], [-3.95, 9.44, 34.74], [-10.61, 9.43, 33.95], [-5.3, 7.72, 33.33], [-1.01, 7.72, 32.55], [-9.36, 9.45, 32.47], [-2.93, 9.44, 32.23], [-8.41, 7.73, 32.14], [-3.89, 7.7, 31.88], [-6.49, 9.39, 31.86], [-10.78, 9.44, 31.05], [-5.15, 7.74, 30.45], [-9.38, 7.73, 29.68], [-1.0, 9.48, 29.5], [-7.5, 9.43, 29.42], [-1.98, 7.79, 29.17], [-6.53, 7.72, 28.94], [-3.87, 9.32, 29.0], [-10.51, 9.58, 28.12], [-5.18, 7.95, 27.66], [-0.42, 7.82, 26.89], [-2.62, 8.38, 25.9], [-4.6, 7.63, 25.9], [-1.19, 2.57, 46.75], [-2.19, 0.86, 46.81], [-4.06, 2.57, 46.13], [-10.83, 2.58, 45.47], [-5.26, 0.86, 45.02], [-0.99, 0.86, 44.06], [-9.39, 2.57, 44.22], [-2.95, 2.58, 43.85], [-8.45, 0.86, 43.78], [-3.93, 0.86, 43.52], [-6.54, 2.57, 43.51], [-10.75, 2.57, 42.63], [-5.15, 0.87, 42.05], [-9.42, 0.86, 41.29], [-1.08, 2.57, 41.19], [-7.51, 2.57, 40.96], [-2.03, 0.86, 40.86], [-6.55, 0.86, 40.62], [-3.95, 2.59, 40.55], [-10.61, 2.58, 39.76], [-5.3, 0.87, 39.15], [-1.01, 0.87, 38.36], [-9.36, 2.6, 38.28], [-2.93, 2.59, 38.04], [-8.41, 0.88, 37.95], [-3.89, 0.88, 37.72], [-6.49, 2.58, 37.64], [-10.78, 2.59, 36.85], [-5.14, 0.87, 36.24], [-9.43, 0.88, 35.45], [-1.08, 2.57, 35.38], [-7.51, 2.57, 35.14], [-2.03, 0.86, 35.04], [-6.55, 0.86, 34.81], [-3.95, 2.59, 34.74], [-10.61, 2.58, 33.95], [-5.3, 0.87, 33.33], [-1.01, 0.87, 32.55], [-9.36, 2.6, 32.47], [-2.93, 2.59, 32.23], [-8.41, 0.88, 32.14], [-3.9, 0.86, 31.95], [-6.52, 2.62, 31.88], [-10.8, 2.6, 31.07], [-5.1, 0.81, 30.37], [-9.45, 0.92, 29.7], [-0.99, 2.69, 29.54], [-7.55, 2.51, 29.46], [-1.94, 0.92, 29.11], [-6.64, 0.85, 29.2], [-3.8, 2.58, 29.28], [-10.6, 2.79, 28.14], [-4.72, 0.63, 26.08], [-0.52, 1.12, 26.9], [-2.53, 2.7, 26.02], [-3.06, 10.23, 25.58], [-1.19, 6.0, 46.75], [-2.19, 4.29, 46.81], [-4.05, 6.0, 46.13], [-10.82, 6.0, 45.47], [-5.26, 4.29, 45.02], [-0.99, 4.29, 44.06], [-9.39, 6.0, 44.22], [-2.95, 6.0, 43.85], [-8.45, 4.29, 43.78], [-3.93, 4.29, 43.52], [-6.54, 6.0, 43.51], [-10.75, 6.0, 42.63], [-5.15, 4.29, 42.05], [-9.42, 4.29, 41.29], [-1.08, 5.99, 41.19], [-7.51, 6.0, 40.96], [-2.03, 4.28, 40.86], [-6.55, 4.28, 40.62], [-3.95, 6.01, 40.55], [-10.61, 6.0, 39.76], [-5.3, 4.3, 39.15], [-1.01, 4.29, 38.36], [-9.36, 6.02, 38.28], [-2.93, 6.02, 38.04], [-8.41, 4.31, 37.95], [-3.89, 4.31, 37.72], [-6.49, 6.0, 37.64], [-10.78, 6.01, 36.85], [-5.14, 4.29, 36.24], [-9.43, 4.3, 35.45], [-1.08, 5.99, 35.38], [-7.51, 6.0, 35.14], [-2.03, 4.28, 35.04], [-6.55, 4.28, 34.81], [-3.95, 6.01, 34.74], [-10.61, 6.0, 33.95], [-5.3, 4.3, 33.33], [-1.01, 4.29, 32.55], [-9.36, 6.02, 32.47], [-2.93, 6.02, 32.23], [-8.41, 4.31, 32.14], [-3.9, 4.36, 31.9], [-6.47, 6.0, 31.75], [-10.79, 6.03, 31.05], [-5.16, 4.27, 30.45], [-9.39, 4.38, 29.58], [-1.13, 6.08, 29.58], [-7.38, 5.94, 29.29], [-2.09, 4.36, 29.21], [-6.53, 4.12, 28.91], [-4.2, 5.81, 28.4], [-10.64, 6.03, 28.16], [-5.19, 3.52, 27.7], [-1.05, 4.42, 26.91], [-4.42, 5.72, 25.95], [-4.56, 2.72, 26.08]], "largest_force_eV_per_A": 0.052}, "notes_on_the_results": {"warnings": ["SrZnO₂'s bare levels, and so the dipole, are those of its partly filled plane, and may be far from a real surface's. So may the line-up, where the crystals hardly bond.", "The joined cell has rearranged, moving an atom of Zn in SrZnO₂ by 1.7 Å, and another search could end elsewhere.", "The crystals have begun to react or mix, and the values include that. These atoms have lost at least half of their shortest bonds to their own crystal, and are bonded to the other: 1 O of SrZnO₂ (from Zn to Al) and 1 O of SrZnO₂ (from Zn to Ga)."]}, "run_times": ["structure search with the learned potential PET-MAD and D3 (360 atoms): 1,274 s on 16 vCPUs (AMD EPYC).", "r²SCAN+rVV10 potentials and edges of a bulk crystal in our DFT code, 2 runs (8 to 16 atoms): 8 to 10 s each on 16 vCPUs (Intel Xeon).", "HSE06 band edges of a bulk crystal in our DFT code, 2 runs (8 to 16 atoms): 8 to 14 s each on 16 vCPUs (AMD EPYC, Intel Xeon).", "r²SCAN+rVV10 relaxation of a slab in our DFT code, 5 runs (168 to 360 atoms): 198 to 3,511 s each on 16 vCPUs (Intel Xeon).", "r²SCAN+rVV10 single point of a slab in our DFT code, 5 runs (168 to 360 atoms): 78 to 810 s each on 16 vCPUs (AMD EPYC, Intel Xeon)."]}